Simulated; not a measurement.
{"property": "how strain changes a point defect's energies", "host": "silicon", "formula": "Si", "defect": "Se on a site of Si paired with an interstitial N", "symbol": "Se_Si–N_i", "method": "Plane-wave PAW DFT, in a supercell of 256 sites with one k-point away from Γ, Gaussian smearing of 0.01 eV and no symmetry, at 0 K and without vibrations, dispersion or spin–orbit coupling. Each charge starts from its own lowest site, structure and spin, which a search of many sites, rebonded shapes and random moves had found in r²SCAN and HSE06, without strain and with an older build. HSE06 relaxed the atoms to 0.005 eV/Å without strain, and to 0.01 at each strain of the series. DD-r²SCAN and r²SCAN each moved the atoms again, without strain. Each method has its own lattice and elastic constants, and its cutoff's middle is 510 eV in HSE06, 570 eV in DD-r²SCAN and 570 eV in r²SCAN. DD-r²SCAN is a dielectric-dependent global hybrid on r²SCAN, whose 8.5% of exact exchange is the inverse of r²SCAN's optical permittivity. G₀W₀ gives only the slope of the host's gap, on r²SCAN's orbitals and lattice and among 6×6×6 k-points, and warned that its gap or screening isn't converged. Each relaxed cell was searched for lower electronic states. A strained one starts from the unstrained structure and magnetic order, so another form may come lower under strain. Dipoles come from the stress less the perfect supercell's, averaged over the defect's own symmetry. Charged formation energies have Kumagai and Oba's correction, with r²SCAN's static permittivity and its slope in the strain. Their dipoles take the band edge's own slope, in place of the program's estimated offset.", "known_error": "Against measurements, and as a share of their mean size, HSE06 missed the volumes of 12 dopants in Si, Ge, GaAs and diamond by 20% on average, the pressure shifts of 16 levels in Si, Ge, GaAs and InP by 19%, and the traceless dipoles of 6 defects in Si and diamond by 26%, with every clear sign right. Most of those levels' shifts are largely the band's own. No other host was checked, and so no oxide or nitride.", "definitions": "Strain and stress are positive in tension. The conventional cell's a lies along x and its b in the plane of x and y, and tensors are listed as xx, yy, zz, yz, xz and xy. The elastic dipole is minus the formation energy's slope in the strain, with the atoms' chemical potentials fixed. The relaxation volume is that energy's slope in the pressure, where 1 Å³ is 6.24 meV/GPa. It's the crystal's change of volume at a fixed number of sites. An atom's listed neighbours are only its nearest, and may leave out bonds that are over about a tenth longer. A charged defect's values depend on where its electrons go, and have the Fermi level tied to the valence band's top unless they name the conduction band. Where a strain splits either edge, dipoles and slopes take its mean, while the series takes the highest valence state and the lowest conduction one. Under biaxial strain the crystal is a film on the named plane with a free face, and under uniaxial stress a bar along the named direction with free sides, both by linear elasticity. Slopes are for the printed orientation under each equivalent plane or direction. The series takes at each sign the one that lowers the energy most, as if the defect could turn.", "notes": [], "host_crystal": {"space_group": "Fd-3m", "a_b_c_Å": {"HSE06": [5.439, 5.439, 5.439], "DD-r²SCAN": [5.438, 5.438, 5.438], "r²SCAN": [5.444, 5.444, 5.444]}, "volume_per_atom_Å3": {"HSE06": 20.11, "DD-r²SCAN": 20.1, "r²SCAN": 20.17}, "bulk_modulus_GPa": {"HSE06": 98, "DD-r²SCAN": 99, "r²SCAN": 97}, "elastic_constants_in_HSE06_GPa": {"C11": 169, "C12": 63, "C44": 81}, "band_gap_eV": {"HSE06": 1.14, "DD-r²SCAN": 1.13, "r²SCAN": 0.77}, "gap_under_pressure_meV_per_GPa": {"HSE06": -17.8, "DD-r²SCAN": -17.0, "r²SCAN": -17.7, "G₀W₀": -15.4}, "dipole_to_add_per_unit_charge_for_the_conduction_band_in_HSE06_eV": [-1.7, -1.7, -1.7, 0.0, 0.0, 0.0]}, "states": [{"charge": 1, "net_spin_μB": 0, "structure_in_HSE06": {"point_group_within_0.04_Å": "m", "in_words": "One Se has 3 Si at 2.40 to 2.44 Å, and lies on a site of Si, which in the perfect crystal has 4 neighbours at a mean 2.35 Å. One N lies between the sites, with 3 Si at 1.71 to 1.76 Å. The host's other largest moves are Si by 0.65 Å, Si by 0.54 Å and Si by 0.32 Å.", "nearest_atoms_Å": ["N 1.54 -1.54 -0.57", "Se -1.54 1.54 0.57", "Si 2.69 -2.69 -1.10", "Si 1.03 -1.04 1.01", "Si 0.33 -0.33 -1.00", "Si -2.93 2.93 -0.80", "Si -0.09 2.89 2.00", "Si -2.89 0.09 2.00"]}, "elastic_dipole_eV": {"HSE06": [7.1, 7.1, 13.2, 6.1, -6.1, -2.8], "DD-r²SCAN": [7.2, 7.2, 13.4, 6.2, -6.2, -2.9], "r²SCAN": [7.1, 7.1, 13.3, 6.1, -6.1, -2.8]}, "relaxation_volume_Å3": {"HSE06": 14.9, "DD-r²SCAN": 15.0, "r²SCAN": 15.2}, "relaxation_volume_with_the_Fermi_level_at_the_conduction_band_Å3": {"HSE06": 12.0, "DD-r²SCAN": 12.3, "r²SCAN": 12.4}, "slopes_of_the_formation_energy": {"meV_per_%_of_biaxial_strain": {"(0 0 1)": {"HSE06": -44, "DD-r²SCAN": -45, "r²SCAN": -45}, "(0 1 0), (1 0 0)": {"HSE06": -150, "DD-r²SCAN": -154, "r²SCAN": -152}}, "meV_per_%_of_strain_under_uniaxial_stress": {"[1 1 0]": {"HSE06": 9, "DD-r²SCAN": 9, "r²SCAN": 9}, "[1 -1 0]": {"HSE06": -50, "DD-r²SCAN": -52, "r²SCAN": -51}, "[1 0 -1], [0 1 1]": {"HSE06": -135, "DD-r²SCAN": -138, "r²SCAN": -136}, "[1 0 1], [0 1 -1]": {"HSE06": -5, "DD-r²SCAN": -6, "r²SCAN": -7}}}}], "agreement_of_the_methods": "Each of the defect's volumes and slopes has 3 methods. Of the 7 that aren't close to zero, they agree on every sign, and their range is a median 3% of the largest size.", "series_in_HSE06": {"hydrostatic_pressure": {"volume_change_%": [-1.5, 0.0, 1.5], "pressure_GPa": [1.52, 0.0, -1.42], "band_gap_eV": [1.109, 1.136, 1.162], "charge_+1": {"change_in_formation_energy_meV": [138, 0, -136], "the_same_at_the_conduction_band_meV": [110, 0, -110], "mean_distance_from_Se_to_its_3_nearest_Si_Å": [2.416, 2.427, 2.438], "mean_distance_from_N_to_its_3_nearest_Si_Å": [1.731, 1.734, 1.737]}}, "biaxial_strain_on_(0 0 1)_unless_another_is_named": {"strain_%": [-2.0, -1.0, 0.0, 1.0, 2.0], "stress_GPa": [-3.92, -1.9, 0.0, 1.8, 3.49], "volume_change_per_unit_strain": 1.26, "band_gap_eV": [0.89, 1.015, 1.136, 0.965, 0.8], "rise_of_the_valence_top_beyond_its_mean_slope_meV": [97, 46, 0, 86, 169], "what_spin–orbit_coupling_would_add_to_that_rise_meV": [0, 0, 0, -14, -15], "charge_+1": {"plane": ["(0 0 1)", "(0 0 1)", null, "(0 1 0)", "(0 1 0)"], "change_in_formation_energy_meV": [178, 88, 0, -69, -150], "the_same_at_the_conduction_band_meV": [-69, -33, 0, -240, -487], "mean_distance_from_Se_to_its_3_nearest_Si_Å": [2.406, 2.417, 2.427, 2.435, 2.444], "mean_distance_from_N_to_its_3_nearest_Si_Å": [1.727, 1.731, 1.734, 1.736, 1.738]}}, "uniaxial_stress_along_[1 1 0]_unless_another_is_named": {"strain_%": [-1.0, 0.0, 1.0], "stress_GPa": [-1.76, 0.0, 1.7], "volume_change_per_unit_strain": 0.59, "band_gap_eV": [1.027, 1.136, 1.048], "rise_of_the_valence_top_beyond_its_mean_slope_meV": [74, 0, 40], "what_spin–orbit_coupling_would_add_to_that_rise_meV": [-13, 0, -5], "charge_+1": {"direction": ["[1 1 0]", null, "[1 0 -1]"], "change_in_formation_energy_meV": [63, 0, -101], "the_same_at_the_conduction_band_meV": [-46, 0, -189], "mean_distance_from_Se_to_its_3_nearest_Si_Å": [2.42, 2.427, 2.428], "mean_distance_from_N_to_its_3_nearest_Si_Å": [1.734, 1.734, 1.735]}}}, "run_times": ["HSE06 relaxation and search for lower states of the perfect supercell, in the DFT code (256 atoms): 48 s on one H200.", "HSE06 relaxation and search for lower states, in the DFT code (257 atoms): 60 s on one H100.", "HSE06 relaxations and searches for lower states under strain of the perfect supercell, in the DFT code, 5 runs (256 atoms): 78 to 147 s each on one H200.", "HSE06 relaxations and searches for lower states under strain, in the DFT code (257 atoms): 424 s on one H100.", "DD-r²SCAN relaxation and search for lower states of the perfect supercell, in the DFT code (256 atoms): 62 s on one H200.", "DD-r²SCAN relaxation and search for lower states, in the DFT code (257 atoms): 73 s on one H100.", "r²SCAN relaxation and search for lower states of the perfect supercell, in the DFT code (256 atoms): 229 s on 16 vCPUs (AMD EPYC).", "r²SCAN relaxation and search for lower states, in the DFT code (257 atoms): 433 s on 16 vCPUs (AMD EPYC 9755)."]}